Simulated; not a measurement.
{"material": "F-43m GaSb(110) on Fm-3m MgO(100)", "family": "junctions of semiconductors and insulators", "design": {"substrate": "MgO", "film": "GaSb", "fit": 1}, "method": "One abrupt interface between two stoichiometric slabs in vacuum, at 0 K, with the film strained to the substrate. Indices are on the axes of each space group's standard setting. Each crystal was relaxed beforehand in r²SCAN+rVV10 in VASP. The learned potential PET-MAD ranked its faces and endings, and with D3 chose the arrangement, and but for magnetic metals and some other magnets set the film's thinning and inner displacements and each slab's far face, which DFT holds as they are. r²SCAN+rVV10 in our DFT code (PAW, 480 eV, dipole correction) relaxed up to 6 Å on each side of the interface, and the same atoms of each slab alone, for up to three pairs of endings. The values are those of the pair with the highest work of separation less the cost of its two cuts, which is the potential's less what the bare slabs gain in DFT. Band edges are those of the unstrained bulk crystals in HSE06, plus any spin–orbit shift from r²SCAN in VASP, lined up by the atoms' potentials in each slab's middle, and followed to the interface along any field there.", "check_against_measurements": {"summary": "The valence offsets were compared with published measurements on 103 pairs, whatever face was measured, and the conduction offsets on 40, many of them derived from measured gaps. They were 0.91 and 0.93 eV off (root mean square). Half of the valence offsets were within 0.38 eV, but 19 missed by over 1 eV, and the worst by 3.9 eV. Sorted afterwards, those with a face that is said to be made neutral by a partly filled plane, or with a warning of a field, did no better than predicting no change, and those with a gap of over 6 eV were about 1.2 eV off. The work and the dipole are unchecked. About a fifth of the library was added after this comparison: most of its magnets, ordered alloys and semimetals, every crystal of over 24 atoms, and those with Pr, Nd or a noble gas.", "properties": {"valence offset": {"bar": "missed, with a mean error in a change of 0.92 eV, against a bar of 0.35 and 1.76 for predicting no change", "least_change_taken_as_resolved": "0.95 eV"}, "conduction offset": {"bar": "missed, with a mean error in a change of 0.70 eV, against a bar of 0.35 and 1.42 for predicting no change", "least_change_taken_as_resolved": "0.95 eV"}}}, "known_limit": "Our DFT code often warns that a k-mesh, which is shifted off Γ, lacks the crystal's symmetry. For 107 bulk crystals with that warning, the HSE06 gaps were within 0.1 eV of VASP's. Its effect on the slabs is untested.", "warnings": ["Nothing tests how far the two crystals would react in time, or whether this interface could be grown. Other faces, endings or oxygen contents can give very different values."], "substrate": {"formula": "MgO", "space_group": "Fm-3m", "lattice_lengths_A": [4.185, 4.185, 4.185], "face": "(100)", "cells_in_the_ending": 1, "outer_planes_before_relaxing": "MgO, MgO at 2.1 Å", "on_the_relaxed_bare_face": "each element's outermost atom lies at a depth of 0.0 Å for O and 0.0 Å for Mg", "hse06_gap_eV": 6.69, "r2scan_rvv10_gap_without_spin_orbit_coupling_eV": 5.78, "spin_orbit_coupling_included": false, "bare_ionisation_energy_eV": 6.3, "bare_electron_affinity_eV": -0.39}, "film": {"formula": "GaSb", "space_group": "F-43m", "lattice_lengths_A": [6.11, 6.11, 6.11], "face": "(110)", "cells_in_the_ending": 1, "outer_planes_before_relaxing": "GaSb, GaSb at 2.2 Å", "on_the_relaxed_bare_face": "each element's outermost atom lies at a depth of 0.0 Å for Sb and 0.8 Å for Ga", "note": "The lattice lengths are the unstrained crystal's, and the bare levels the strained film's.", "hse06_gap_eV": 0.61, "r2scan_rvv10_gap_without_spin_orbit_coupling_eV": 0.49, "spin_orbit_coupling_included": true, "bare_ionisation_energy_eV": 4.56, "bare_electron_affinity_eV": 3.94}, "fit": "2 cells of GaSb(110) on 6 of MgO(100), with [001] along [011], in 52.5 Å² and 152 atoms; the film is strained by +2.7% and −3.1% in the plane and +0.8% along its normal", "values": {"valence_offset_eV": 1.84, "conduction_offset_eV": -4.23, "work_of_separation_J_per_m2": 0.27, "shortest_distance_across_A": 3.26, "interface_dipole_eV": 0.1, "alignment": "straddling (type I), with the lower conduction edge in GaSb and the higher valence edge in GaSb"}, "standard_errors": {}, "definitions": {"valence_offset_eV": "The film's valence edge less the substrate's.", "conduction_offset_eV": "The film's conduction edge less the substrate's.", "work_of_separation_J_per_m2": "The energy to part the interface into two relaxed slabs, with the film still strained.", "shortest_distance_across_A": "The shortest distance between an atom of the substrate and one of the film.", "interface_dipole_eV": "How far joining raises the film's levels against the substrate's, from where a common vacuum level puts them."}, "search": ["the learned potential PET-MAD, with D3's dispersion, relaxed 32 placings, and has a work of separation of 0.41 J/m² for this one", "MgO ends, before relaxing and in one cell of its face, in MgO, MgO at 2.1 Å", "GaSb ends, before relaxing and in one cell of its face, in GaSb, GaSb at 2.2 Å"], "other_endings": [], "bonding": "shortest distance across 3.26 Å (Sb–Mg, the film's atom first); contacts within 1.17 times their covalent radii and 0.7 Å of both atoms' shortest: Sb–Mg 1.9 per nm² at 3.26 Å", "structure": {"cell_A": [[5.918, 0.0, 0.0], [0.0, 8.877, 0.0], [0.0, 0.0, 56.0]], "symbols": "Mg O Mg O Mg O Mg O Mg O Mg O Mg O Mg O Mg O Mg O Mg O Mg O Mg O Mg O Mg O Mg O Mg O Mg O Mg O Mg O Mg O Mg O Mg O Mg O Mg O Mg O Mg O Mg O Mg O Mg O Mg O Mg O Mg O Mg O Mg O Mg O Mg O Mg O Mg O Mg O Mg O Mg O Mg O Mg O Mg O Mg O Mg O Mg O Mg O Mg O Mg O Mg O Mg O Mg O Ga Sb Ga Sb Ga Sb Ga Sb Ga Sb Ga Sb Ga Sb Ga Sb Ga Sb Ga Sb Ga Sb Ga Sb Ga Sb Ga Sb Ga Sb Ga Sb Ga Sb Ga Sb Ga Sb Ga Sb Ga Sb Ga Sb", "substrate_atoms": 108, "positions_from_the_learned_potential_A": [[5.92, 8.88, 6.88], [1.48, 1.48, 6.86], [1.48, 1.48, 8.96], [5.92, 8.88, 8.98], [2.96, 2.96, 11.06], [1.48, 1.48, 11.08], [1.48, 1.48, 13.16], [0.0, 2.96, 13.16], [0.0, 0.0, 15.25], [1.48, 1.48, 15.25], [1.48, 1.48, 17.34], [2.96, 0.0, 17.34], [0.0, 0.0, 19.45], [1.48, 1.48, 19.42], [1.47, 1.48, 21.56], [0.0, 0.0, 21.52], [0.01, 8.87, 23.7], [1.49, 1.48, 23.64], [5.92, 2.96, 6.88], [1.48, 4.44, 6.86], [1.48, 4.44, 8.96], [5.92, 2.96, 8.98], [2.96, 5.92, 11.06], [1.48, 4.44, 11.08], [1.48, 4.44, 13.16], [0.0, 5.92, 13.16], [0.0, 2.96, 15.25], [1.48, 4.44, 15.25], [1.48, 4.44, 17.34], [2.96, 2.96, 17.34], [0.0, 2.96, 19.45], [1.48, 4.44, 19.42], [1.48, 4.43, 21.54], [0.0, 2.96, 21.52], [0.01, 2.97, 23.69], [1.49, 4.45, 23.61], [5.92, 5.92, 6.88], [1.48, 7.4, 6.86], [1.48, 7.4, 8.96], [5.92, 5.92, 8.98], [2.96, 8.88, 11.06], [1.48, 7.4, 11.08], [1.48, 7.4, 13.16], [0.0, 8.88, 13.16], [0.0, 5.92, 15.25], [1.48, 7.4, 15.25], [1.48, 7.4, 17.34], [2.96, 5.92, 17.34], [0.0, 5.92, 19.45], [1.48, 7.4, 19.42], [1.48, 7.4, 21.54], [0.0, 5.92, 21.51], [0.01, 5.92, 23.62], [1.49, 7.39, 23.61], [2.96, 8.88, 6.88], [4.44, 1.48, 6.86], [4.44, 1.48, 8.96], [2.96, 8.88, 8.98], [5.92, 2.96, 11.06], [4.44, 1.48, 11.08], [4.44, 1.48, 13.16], [2.96, 2.96, 13.16], [2.96, 0.0, 15.25], [4.44, 1.48, 15.25], [4.44, 1.48, 17.34], [5.92, 8.88, 17.34], [2.96, 0.0, 19.45], [4.44, 1.48, 19.42], [4.45, 1.48, 21.56], [2.96, 0.0, 21.51], [2.96, 8.87, 23.63], [4.44, 1.48, 23.64], [2.96, 2.96, 6.88], [4.44, 4.44, 6.86], [4.44, 4.44, 8.96], [2.96, 2.96, 8.98], [5.92, 5.92, 11.06], [4.44, 4.44, 11.08], [4.44, 4.44, 13.16], [2.96, 5.92, 13.16], [2.96, 2.96, 15.25], [4.44, 4.44, 15.25], [4.44, 4.44, 17.34], [5.92, 2.96, 17.34], [2.96, 2.96, 19.45], [4.44, 4.44, 19.42], [4.44, 4.44, 21.54], [2.96, 2.96, 21.51], [2.96, 2.96, 23.63], [4.43, 4.45, 23.61], [2.96, 5.92, 6.88], [4.44, 7.4, 6.86], [4.44, 7.4, 8.96], [2.96, 5.92, 8.98], [5.92, 8.88, 11.06], [4.44, 7.4, 11.08], [4.44, 7.4, 13.16], [2.96, 8.88, 13.16], [2.96, 5.92, 15.25], [4.44, 7.4, 15.25], [4.44, 7.4, 17.34], [5.92, 5.92, 17.34], [2.96, 5.92, 19.45], [4.44, 7.4, 19.42], [4.44, 7.4, 21.54], [2.96, 5.92, 21.5], [2.96, 5.92, 23.6], [4.43, 7.39, 23.61], [4.41, 6.0, 48.39], [5.65, 3.78, 49.14], [0.97, 3.79, 46.78], [2.45, 6.0, 46.65], [3.97, 1.56, 44.49], [5.44, 3.78, 44.53], [1.0, 3.77, 42.33], [2.46, 1.55, 42.33], [3.96, 1.55, 40.15], [5.42, 3.77, 40.15], [1.0, 3.77, 37.97], [2.46, 1.55, 37.97], [3.96, 1.55, 35.8], [5.42, 3.77, 35.8], [1.0, 3.77, 33.62], [2.46, 1.55, 33.62], [3.98, 1.56, 31.47], [5.43, 3.78, 31.42], [0.97, 3.78, 29.19], [2.44, 1.57, 29.32], [4.36, 1.57, 27.57], [5.61, 3.77, 26.84], [4.41, 1.56, 48.39], [5.65, 8.22, 49.14], [0.97, 8.23, 46.78], [2.45, 1.57, 46.65], [3.97, 6.0, 44.49], [5.44, 8.22, 44.53], [1.0, 8.21, 42.33], [2.46, 5.99, 42.33], [3.96, 5.99, 40.15], [5.42, 8.21, 40.15], [1.0, 8.21, 37.97], [2.46, 5.99, 37.97], [3.96, 5.99, 35.8], [5.42, 8.21, 35.8], [1.0, 8.21, 33.62], [2.46, 5.99, 33.62], [3.97, 6.0, 31.46], [5.43, 8.21, 31.42], [0.97, 8.23, 29.19], [2.45, 6.0, 29.28], [4.38, 6.01, 27.54], [5.61, 8.24, 26.84]], "relaxed_positions_A": [[5.92, 8.88, 6.88], [1.48, 1.48, 6.86], [1.48, 1.48, 8.96], [5.92, 8.88, 8.98], [2.96, 2.96, 11.06], [1.48, 1.48, 11.08], [1.48, 1.48, 13.16], [0.0, 2.96, 13.16], [0.0, 0.0, 15.25], [1.48, 1.48, 15.25], [1.48, 1.48, 17.34], [2.96, 0.0, 17.34], [0.0, 0.0, 19.45], [1.48, 1.48, 19.45], [1.48, 1.48, 21.56], [0.0, 0.0, 21.55], [0.01, 8.88, 23.66], [1.49, 1.48, 23.67], [5.92, 2.96, 6.88], [1.48, 4.44, 6.86], [1.48, 4.44, 8.96], [5.92, 2.96, 8.98], [2.96, 5.92, 11.06], [1.48, 4.44, 11.08], [1.48, 4.44, 13.16], [0.0, 5.92, 13.16], [0.0, 2.96, 15.25], [1.48, 4.44, 15.25], [1.48, 4.44, 17.34], [2.96, 2.96, 17.34], [0.0, 2.96, 19.45], [1.48, 4.44, 19.44], [1.48, 4.44, 21.55], [0.0, 2.96, 21.55], [0.01, 2.96, 23.66], [1.49, 4.44, 23.65], [5.92, 5.92, 6.88], [1.48, 7.4, 6.86], [1.48, 7.4, 8.96], [5.92, 5.92, 8.98], [2.96, 8.88, 11.06], [1.48, 7.4, 11.08], [1.48, 7.4, 13.16], [0.0, 8.88, 13.16], [0.0, 5.92, 15.25], [1.48, 7.4, 15.25], [1.48, 7.4, 17.34], [2.96, 5.92, 17.34], [0.0, 5.92, 19.44], [1.48, 7.4, 19.44], [1.48, 7.4, 21.55], [0.0, 5.92, 21.54], [0.01, 5.92, 23.63], [1.49, 7.39, 23.65], [2.96, 8.88, 6.88], [4.44, 1.48, 6.86], [4.44, 1.48, 8.96], [2.96, 8.88, 8.98], [5.92, 2.96, 11.06], [4.44, 1.48, 11.08], [4.44, 1.48, 13.16], [2.96, 2.96, 13.16], [2.96, 0.0, 15.25], [4.44, 1.48, 15.25], [4.44, 1.48, 17.34], [5.92, 8.88, 17.34], [2.96, 0.0, 19.45], [4.44, 1.48, 19.45], [4.44, 1.48, 21.56], [2.97, 0.0, 21.54], [2.96, 8.87, 23.63], [4.44, 1.48, 23.69], [2.96, 2.96, 6.88], [4.44, 4.44, 6.86], [4.44, 4.44, 8.96], [2.96, 2.96, 8.98], [5.92, 5.92, 11.06], [4.44, 4.44, 11.08], [4.44, 4.44, 13.16], [2.96, 5.92, 13.16], [2.96, 2.96, 15.25], [4.44, 4.44, 15.25], [4.44, 4.44, 17.34], [5.92, 2.96, 17.34], [2.96, 2.96, 19.45], [4.44, 4.44, 19.44], [4.44, 4.44, 21.55], [2.97, 2.96, 21.54], [2.96, 2.96, 23.63], [4.44, 4.44, 23.67], [2.96, 5.92, 6.88], [4.44, 7.4, 6.86], [4.44, 7.4, 8.96], [2.96, 5.92, 8.98], [5.92, 8.88, 11.06], [4.44, 7.4, 11.08], [4.44, 7.4, 13.16], [2.96, 8.88, 13.16], [2.96, 5.92, 15.25], [4.44, 7.4, 15.25], [4.44, 7.4, 17.34], [5.92, 5.92, 17.34], [2.96, 5.92, 19.44], [4.44, 7.4, 19.44], [4.44, 7.4, 21.55], [2.97, 5.92, 21.53], [2.96, 5.92, 23.61], [4.44, 7.39, 23.67], [4.34, 6.01, 48.4], [5.58, 3.79, 49.15], [0.9, 3.8, 46.79], [2.38, 6.01, 46.66], [3.9, 1.57, 44.5], [5.37, 3.79, 44.54], [0.93, 3.78, 42.34], [2.39, 1.56, 42.34], [3.89, 1.56, 40.16], [5.35, 3.78, 40.16], [0.93, 3.78, 37.99], [2.39, 1.56, 37.98], [3.89, 1.56, 35.81], [5.35, 3.78, 35.81], [0.93, 3.78, 33.63], [2.39, 1.56, 33.63], [3.9, 1.56, 31.47], [5.37, 3.78, 31.43], [0.89, 3.78, 29.2], [2.37, 1.56, 29.3], [4.3, 1.56, 27.54], [5.57, 3.77, 26.83], [4.34, 1.57, 48.4], [5.58, 8.23, 49.15], [0.9, 8.23, 46.79], [2.38, 1.57, 46.66], [3.9, 6.01, 44.5], [5.37, 8.23, 44.54], [0.93, 8.22, 42.34], [2.39, 6.0, 42.34], [3.89, 6.0, 40.16], [5.35, 8.22, 40.16], [0.93, 8.22, 37.99], [2.39, 6.0, 37.98], [3.89, 6.0, 35.81], [5.35, 8.22, 35.81], [0.93, 8.22, 33.63], [2.39, 6.0, 33.63], [3.9, 6.0, 31.47], [5.37, 8.22, 31.43], [0.89, 8.22, 29.2], [2.38, 6.0, 29.29], [4.32, 6.0, 27.53], [5.57, 8.23, 26.83]], "largest_force_eV_per_A": 0.038}, "run_times": ["structure search with the learned potential PET-MAD and D3 (152 atoms): 205 s on 16 vCPUs (AMD EPYC).", "r²SCAN+rVV10 potentials and edges of a bulk crystal in our DFT code, 2 runs (2 atoms): 4 to 6 s each on 16 vCPUs (AMD EPYC, Intel Xeon).", "HSE06 band edges of a bulk crystal in our DFT code, 2 runs (2 atoms): 4 to 8 s each on 16 vCPUs (AMD EPYC).", "r²SCAN+rVV10 relaxation of a slab in our DFT code, 3 runs (44 to 152 atoms): 67 to 894 s each on 16 vCPUs (AMD EPYC, Intel Xeon).", "r²SCAN+rVV10 single point of a slab in our DFT code, 3 runs (44 to 152 atoms): 33 to 281 s each on 16 vCPUs (AMD EPYC)."]}